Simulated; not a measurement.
{"formula": "Y4Ni4In", "space_group": "C2/m", "property": "orbital make-up of the electronic states", "method": {"name": "r²SCAN, with Löwdin's projections of the states", "program": "our DFT code", "known_error": "In our tests on 61 crystals, our DFT code and VASP agreed within 0.05 eV on a centre and 1 point on a share nine times in ten, but another choice of orbitals often changes a share by 10 to 60% of itself, and typically moves a centre by 0.1 eV, or by 0.3 for an early metal's d and 0.7 for a metal's p."}, "notes": ["Our DFT code projects the states on free atoms' orbitals, made orthogonal by Löwdin's method, and our own script averages over energy, so counts and shares are approximate.", "A shell's centre is the mean energy of the middle 80% of its filled states, over all its element's atoms, and its marks are the means around their 10% and 90% points. Its count includes its share of the bonds, so a formally empty shell has one too.", "Energies are from the Fermi level, and states are counted down to −12 eV, or −17 for Y 4d, In 5s and In 5p. A shell may have gaps between its marks, so its centre is a mean and needn't be a level. Weight in a distant band can pull a mark far out, and the centre too.", "Densities of states are of both spins, and are converged to about 5%, except beside narrow peaks and in dips. Those at the Fermi level are averaged over about 0.1 eV, so beside a steep edge they take in its tail.", "The rest of the states lies in shells that aren't named, such as most elements' outer s, or in no orbital, as between the atoms. Most metals' empty p shells aren't projected on, so their neighbours' counts and shares take in part of that weight.", "The d shell of Y is wide enough to take in part of the neighbours' states, so its weight in the filled states and at the Fermi level can be too high.", "These states are calculated without spin–orbit coupling, which would split In 5p."], "structure": {"cell": {"a": 10.042, "b": 4.098, "c": 9.39, "beta": 110.37}, "sites": [["Y", "4i", 0.1062, 0, 0.3864], ["Y", "4i", 0.246, 0, 0.8381], ["Ni", "4i", 0.3971, 0, 0.3856], ["Ni", "4i", 0.4563, 0, 0.1626], ["In", "2a", 0, 0, 0]], "relaxed_in": "r²SCAN", "starting_structure": "a guess, made by putting other elements into a known structure and scaling its cell"}, "values": {"filled_shells": {"Y 4d": {"electrons_per_atom": 2.1, "centre_eV": -2.01, "lower_mark_eV": -4.1, "upper_mark_eV": -0.3}, "Ni 3d": {"electrons_per_atom": 8.9, "centre_eV": -1.89, "lower_mark_eV": -2.7, "upper_mark_eV": -0.9}, "In 5s": {"electrons_per_atom": 1.2, "centre_eV": -6.17, "lower_mark_eV": -7.5, "upper_mark_eV": -2.5}, "In 5p": {"electrons_per_atom": 2.5, "centre_eV": -2.44, "lower_mark_eV": -4.6, "upper_mark_eV": -0.3}}, "states_at_the_fermi_level_per_eV_per_atom": 0.74, "mean_states_per_eV_per_atom_in_ranges_from_the_fermi_level": {"−1.5 to 0 eV": 1.14, "−0.3 to 0 eV": 0.8, "0 to 0.3 eV": 0.81, "0 to 1.5 eV": 0.9}, "shares_at_the_fermi_level_percent": {"Y 4d": 45, "Ni 3d": 30, "In 5p": 11, "the rest": 14}, "states_at_the_fermi_level_per_eV_per_atom_of_its_element": {"Y 4d": 0.75, "Ni 3d": 0.5, "In 5s": 0.028, "In 5p": 0.72}}, "ground_state": {"method": "r²SCAN", "program": "our DFT code", "energy_above_hull_meV_per_atom": 50, "magnetic_order": "none"}, "notes_on_the_results": {"notes": ["Within 1.5 eV of the Fermi level the density of states, per eV and atom and averaged over about 0.1 eV, is highest (2.18) at −1.45 eV. It stays above half of that from −2.98 to −0.98 eV, which reaches beyond those 1.5 eV. Within 1.5 eV of the Fermi level it is lowest (0.68) at −0.60 eV."]}, "run_times": {"this_property": ["Our DFT code, r²SCAN single point with density of states (9 atoms, 10×10×10 k-mesh, 18×18×18 k-mesh for the density of states): 1.8 min on 16 vCPUs (AMD EPYC)."]}}